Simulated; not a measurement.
{"property": "local vibrational modes of a defect", "host": "4H-SiC", "formula": "SiC", "defect": "C on a site of Si paired with an interstitial H", "symbol": "C_Si–H_i", "charge": "+1", "space_group_of_the_host": "P6_3mc", "series": ["Local modes of an interstitial H paired with another defect, in 4H-SiC", "Local modes of C_Si–H_i in 4H-SiC, by charge", "Local modes of C_Si–H_i(+1) across hosts"], "method": "Every value is calculated by DFT, and not measured, in the plane-wave PAW program VASP 6.6.1, and is in the meta-GGA r²SCAN unless it's under another method's name. The cell has 160 sites, on the lattice of r²SCAN in our DFT code, with one mean-value k-point, a cutoff of 500 eV and the PAW files C_GW_new, H_GW and Si. Its charge has a uniform background, and its forces no correction for that. Each run began with a rough one in PBEsol, from neutral atoms, whose mismatch in charge can set off a BRMIX warning there. The form and spin that it starts from were the lowest at this charge in HSE06, in a search of many sites, shapes and spins in our DFT code, on an earlier build, in which this charge is stable for some Fermi levels. That leaves out states whose carrier spreads into the host's bands. Such a search misses a lower form in about 4% of cases. r²SCAN relaxed that start, and moved each light atom (H#1 and C#2) by ±0.02 Å along three axes. The other force constants began as the perfect supercell's in r²SCAN, with guessed springs for new bonds. Those that a local mode needs were then calculated, by further moves along it, until at least 95% of it lay along calculated moves. That analysis is by our own code. To compare methods, r²SCAN, the screened hybrid HSE06 and the GGAs PBEsol and RPBE were each set to relax the defect in a cell of 96 sites with one k-point, and to move it there along the highest of those modes, up to three (only the highest of a degenerate set), allowing for a small change in their shape. All keep that one lattice. Each method's own would change its values. A stretch's anharmonic levels solve Schrödinger's equation on r²SCAN's curve along that mode alone. That leaves out its coupling to bends, rotation and the neighbours' own motion, which matters most for H between two atoms or in a strong hydrogen bond. There is no dispersion term, spin–orbit coupling, temperature or zero-point expansion of the lattice.", "lab_check": "For modes of H, r²SCAN passed a check against 43 measured lines, mostly stretches, in Si, Ge, III–V and II–VI compounds and oxides. Taking the anharmonic fundamental where one is given, it was 3.3% off on average and 12% at worst, and its changes between defects in one host were 15% off, with the right sign in all 61 that were over 3%. Ten of those stretches have only a harmonic value, which was 5% too high on average. With the same anharmonic shifts, HSE06 was about 4% off (mostly too high), PBEsol 6% (mostly too low) and RPBE 3%. For modes of heavier atoms, r²SCAN passed a check against 45 measured lines in semiconductors, with none in an oxide. It found no mode for one. Its harmonic values of the rest were 2.0% off on average and 9% at worst, and its changes between defects in one host were 8% off, with the right sign in 269 of the 270 that were over 3%. HSE06 was about 2% off, and PBEsol and RPBE 3 to 4% too low. Over both H and heavier atoms, 45 isotope shifts were 4.6% off. Most of the measured lines were read in abstracts, reviews and tables, and no mode in a gap of the host's bands was among them.", "known_error": "Most defects' modes in such crystals differ by under 3% between this cell and a smaller one. But among those for which the smaller was given up, as here, they differed by up to 15%, and no cell larger than this one was tried. Harder PAW files at 950 eV changed 115 defects' modes by 0.5% on average and 7% at most. Moving every atom changed three defects' by at most 0.2%. A mode near a band's edge can count as local in one cell and not in another, and one can be missed if it's weakly localised, above all in a gap, or if it lies mostly on a displaced neighbour. Under 1,000 cm⁻¹ HSE06's values, which come from its forces, are now and then rough. ", "definitions": "A local mode here lies outside the perfect crystal's phonon bands (over 1% above their top, or in a gap and 2.5% clear of them), and has at least 30% of its kinetic energy on the light atoms and their neighbours. The defect's other atoms may have modes of their own, which are given apart, and only where they were calculated and lie over 2% above the bands. The point group is that of the atoms within about 3 Å of the defect, to 0.05 Å. Modes that it makes degenerate are given as one, at their mean, since the cell's shape and its k-points can split them, and can lower the point group too. Wavenumbers are harmonic unless they're called anharmonic, and are for each element's commonest isotope. Whether a mode shows in infrared absorption or Raman scattering isn't calculated. A light atom's force constants and own wavenumbers are with every other atom held, along its three principal axes, and aren't lines of a spectrum. Its quartiles are those of the wavenumbers among which its kinetic energy along that axis is shared once all atoms move. Inside the host's bands these are rough, since they rest mostly on the perfect crystal's force constants, and are no sharp lines. A small v is a vacancy.", "notes": ["A smaller cell, of 96 sites, was tried first and given up. A light atom's bond came out 0.9% off the search's."], "structure_in_r²SCAN": {"shape": "One H lies between the sites, with 1 C at 1.09 Å. One C lies 0.53 Å from a 4-fold site of Si, with 3 C at 1.53 to 1.54 Å and 1 H at 1.60 Å. Those two atoms are 1.60 Å apart.", "point_group": "Cs", "atoms_Å": {"H#1": "0.000 0.000 0.000", "C#2": "-1.304 0.756 0.538", "C#3": "0.890 -0.510 -0.360", "C#4": "-0.951 2.080 -0.148", "C#5": "-2.280 -0.208 -0.148", "C#6": "-0.953 0.554 2.024", "Si#7": "0.731 -0.419 -2.210"}, "largest_force_left_eV/Å": 0.008}, "electrons_in_r²SCAN": {"net_spin_μB": 0, "least_gap_within_one_spin_at_the_k_point_eV": 1.62, "energies_of_other_net_spins_above_it_unrelaxed_with_96_sites_and_one_k_point_eV": {"2 μB": 1.67}}, "top_of_the_host's_phonon_bands_in_r²SCAN": "956 cm⁻¹, from the force constants of a perfect cell of 160 sites. Those lack the long-range field of the longest longitudinal optical waves, which may lie higher, or in a gap. Without that field a gap among the optical bands can also close, and a mode in it then isn't listed.", "local_modes": [{"r²SCAN_wavenumber_cm⁻¹": 3008, "degeneracy": 1, "lies": "214% above the host's phonon bands", "motion": "It mainly stretches C#3–H#1.", "shares_of_its_kinetic_energy": {"H#1": 0.93, "C#3": 0.07}, "moves_for_a_longest_of_1": {"H#1": "-0.82 0.47 0.33", "C#3": "0.06 -0.04 -0.03"}, "changes_of_bonds_with_those_moves": {"H#1–C#3": 1.08, "H#1–C#2": -0.99}, "direction_of_H#1's_move": "71° from the c axis", "isotopes_in_r²SCAN": [{"change": "D in place of H at H#1", "wavenumber_cm⁻¹": 2201, "shift_cm⁻¹": -806.8, "ratio_of_H's_to_D's": 1.367}, {"change": "¹³C in place of ¹²C at C#3", "wavenumber_cm⁻¹": 3000, "shift_cm⁻¹": -7.5}], "anharmonic_in_r²SCAN": {"fundamental_cm⁻¹": 2843, "change_from_the_harmonic_%": -5.5, "first_overtone_cm⁻¹": 5531, "fundamental_with_D_cm⁻¹": 2112, "ratio_of_H's_to_D's": 1.346, "change_in_C#3–H#1_in_Å_and_energy_in_eV": ["-0.279 2.275", "-0.140 0.409", "0.000 0.000", "0.140 0.226", "0.279 0.686", "0.419 1.224", "0.558 1.886"], "notes": ["Of the terms that are left out, the neighbours' giving way to its mean pull would by itself lower it by roughly 1%."]}, "by_method_with_96_sites_and_one_k_point_cm⁻¹": {"r²SCAN": 2964, "HSE06": 3087, "PBEsol": 2880, "RPBE": 2922}, "methods'_range_as_%_of_their_mean": 7.0}, {"r²SCAN_wavenumber_cm⁻¹": 1004, "degeneracy": 1, "lies": "5% above the host's phonon bands, but so near them that the longest longitudinal optical waves, which the cell lacks, may reach it", "shares_of_its_kinetic_energy": {"C#2": 0.42, "C#4": 0.12, "C#5": 0.1, "C#6": 0.06, "H#1": 0.04, "C#3": 0.04}, "moves_for_a_longest_of_1": {"H#1": "-0.45 -0.88 0.14", "C#2": "-0.43 -0.81 0.11", "C#3": "0.13 0.23 -0.03", "C#4": "0.24 0.40 -0.14", "C#5": "0.19 0.39 0.04", "C#6": "0.14 0.30 -0.05"}, "changes_of_bonds_with_those_moves": {"C#2–C#4": 1.31, "C#2–C#5": -1.12, "C#2–C#6": -0.17}, "direction_of_C#2's_move": "83° from the c axis", "isotopes_in_r²SCAN": [{"change": "D in place of H at H#1", "wavenumber_cm⁻¹": 998, "shift_cm⁻¹": -6.0, "ratio_of_H's_to_D's": 1.006}, {"change": "¹³C in place of ¹²C at C#2", "wavenumber_cm⁻¹": 989, "shift_cm⁻¹": -15.4}], "by_method_with_96_sites_and_one_k_point_cm⁻¹": {"r²SCAN": 1002, "HSE06": 1035, "PBEsol": 1014, "RPBE": 1004}, "methods'_range_as_%_of_their_mean": 3.2}, {"r²SCAN_wavenumber_cm⁻¹": 998, "degeneracy": 1, "lies": "4% above the host's phonon bands, but so near them that the longest longitudinal optical waves, which the cell lacks, may reach it", "shares_of_its_kinetic_energy": {"C#2": 0.41, "C#6": 0.11, "C#5": 0.08, "C#4": 0.07, "H#1": 0.05, "C#3": 0.04}, "moves_for_a_longest_of_1": {"H#1": "-0.34 0.08 -0.94", "C#2": "-0.29 0.05 -0.78", "C#3": "0.09 -0.01 0.25", "C#4": "0.06 -0.06 0.33", "C#5": "0.13 0.06 0.34", "C#6": "0.20 -0.07 0.38", "Si#7": "-0.05 0.02 -0.04"}, "changes_of_bonds_with_those_moves": {"C#2–C#4": -0.51, "C#2–C#5": -0.78, "C#2–C#6": 1.25}, "direction_of_C#2's_move": "20° from the c axis", "isotopes_in_r²SCAN": [{"change": "D in place of H at H#1", "wavenumber_cm⁻¹": 991, "shift_cm⁻¹": -6.9, "ratio_of_H's_to_D's": 1.007}, {"change": "¹³C in place of ¹²C at C#2", "wavenumber_cm⁻¹": 983, "shift_cm⁻¹": -14.8}], "by_method_with_96_sites_and_one_k_point_cm⁻¹": {"r²SCAN": 996, "HSE06": 1027, "PBEsol": 1005, "RPBE": 997}, "methods'_range_as_%_of_their_mean": 3.1}, {"r²SCAN_wavenumber_cm⁻¹": 663, "degeneracy": 1, "lies": "in the gap between the host's phonon bands, from 627 to 740 cm⁻¹", "shares_of_its_kinetic_energy": {"C#3": 0.32, "C#4": 0.11, "C#6": 0.08, "C#2": 0.07, "Si#7": 0.07, "H#1": 0.04, "C#5": 0.02}, "moves_for_a_longest_of_1": {"H#1": "0.78 -0.03 -0.62", "C#2": "-0.33 0.17 0.18", "C#3": "0.72 -0.37 -0.34", "C#4": "-0.39 0.28 0.16", "C#5": "0.21 -0.01 0.08", "C#6": "0.24 -0.15 -0.34", "Si#7": "-0.14 0.08 0.21"}, "changes_of_bonds_with_those_moves": {"C#2–C#5": -0.19, "C#2–C#6": -0.34, "H#1–C#2": 1.27}, "isotopes_in_r²SCAN": [{"change": "D in place of H at H#1", "wavenumber_cm⁻¹": 650, "shift_cm⁻¹": -13.2, "ratio_of_H's_to_D's": 1.02}, {"change": "¹³C in place of ¹²C at C#2", "wavenumber_cm⁻¹": 661, "shift_cm⁻¹": -1.4}, {"change": "¹³C in place of ¹²C at C#3", "wavenumber_cm⁻¹": 650, "shift_cm⁻¹": -13.2}]}, {"r²SCAN_wavenumber_cm⁻¹": 659, "degeneracy": 1, "lies": "in the gap between the host's phonon bands, from 627 to 740 cm⁻¹", "motion": "It's mostly a motion of other atoms, with under a tenth of its kinetic energy on H#1 and C#2.", "shares_of_its_kinetic_energy": {"C#4": 0.3, "C#6": 0.18, "C#3": 0.15, "H#1": 0.03}, "moves_for_a_longest_of_1": {"H#1": "0.42 -0.80 0.43", "C#2": "-0.17 0.14 -0.01", "C#3": "0.48 -0.35 -0.12", "C#4": "0.56 -0.63 -0.13", "C#5": "-0.05 0.11 -0.04", "C#6": "-0.49 0.29 0.35", "Si#7": "0.02 0.00 0.08"}, "changes_of_bonds_with_those_moves": {"C#2–C#4": -0.44, "C#2–C#6": 0.26, "H#1–C#2": 0.78}, "isotopes_in_r²SCAN": [{"change": "D in place of H at H#1", "no_value": "It then mixes with other modes, or no longer counts as local."}]}, {"r²SCAN_wavenumber_cm⁻¹": 658, "degeneracy": 1, "lies": "in the gap between the host's phonon bands, from 627 to 740 cm⁻¹", "motion": "It's mostly a motion of other atoms, with under a tenth of its kinetic energy on H#1 and C#2.", "shares_of_its_kinetic_energy": {"C#5": 0.43, "C#6": 0.19, "C#4": 0.07, "H#1": 0.03}, "moves_for_a_longest_of_1": {"H#1": "-0.48 -0.57 -0.55", "C#2": "0.03 0.05 0.08", "C#3": "-0.01 -0.09 -0.09", "C#4": "0.33 -0.23 0.03", "C#5": "-0.95 0.25 0.19", "C#6": "0.47 -0.23 -0.40", "Si#7": "-0.07 0.06 0.06"}, "changes_of_bonds_with_those_moves": {"C#2–C#4": -0.15, "C#2–C#5": 0.45, "C#2–C#6": -0.33}, "isotopes_in_r²SCAN": [{"change": "D in place of H at H#1", "no_value": "It then mixes with other modes, or no longer counts as local."}, {"change": "¹³C in place of ¹²C at C#5", "wavenumber_cm⁻¹": 646, "shift_cm⁻¹": -11.7}]}], "light_atoms_in_r²SCAN": [{"atom": "H#1", "neighbours_Å": {"C#3": 1.087}, "principal_axes": [{"axis": "-0.82 0.47 0.33", "force_constant_eV/Å²": 31.4, "own_wavenumber_cm⁻¹": 2909, "quartiles_cm⁻¹": [3010, 3010, 3010]}, {"axis": "0.17 -0.35 0.92", "force_constant_eV/Å²": 2.15, "own_wavenumber_cm⁻¹": 761, "quartiles_cm⁻¹": [730, 750, 820]}, {"axis": "0.55 0.81 0.20", "force_constant_eV/Å²": 2.1, "own_wavenumber_cm⁻¹": 753, "quartiles_cm⁻¹": [730, 740, 810]}], "harmonic_zero_point_energy_saved_by_D_meV": 78}, {"atom": "C#2", "neighbours_Å": {"C#4": 1.532, "C#5": 1.534, "C#6": 1.54, "H#1": 1.6}, "principal_axes": [{"axis": "0.43 0.88 -0.21", "force_constant_eV/Å²": 29.1, "own_wavenumber_cm⁻¹": 812, "quartiles_cm⁻¹": [550, 910, 1000]}, {"axis": "-0.39 -0.03 -0.92", "force_constant_eV/Å²": 28.7, "own_wavenumber_cm⁻¹": 807, "quartiles_cm⁻¹": [550, 900, 1000]}, {"axis": "0.81 -0.48 -0.33", "force_constant_eV/Å²": 19.1, "own_wavenumber_cm⁻¹": 658, "quartiles_cm⁻¹": [580, 620, 740]}]}], "bonds_by_method_with_96_sites_and_one_k_point_Å": {"H#1–C#3": {"r²SCAN": 1.091, "HSE06": 1.085, "PBEsol": 1.105, "RPBE": 1.097}, "mean from C#2 to C#4, C#5 and C#6": {"r²SCAN": 1.539, "HSE06": 1.53, "PBEsol": 1.53, "RPBE": 1.537}}, "host_crystal": {"primitive_cell_Å": ["3.0779 0.0000 0.0000", "-1.5390 2.6655 0.0000", "0.0000 0.0000 10.0772"], "supercell_matrices": {"160 sites": [[0, 4, 0], [2, -1, -1], [-5, -2, 0]], "96 sites": [[4, 2, 0], [-2, 2, 0], [1, 2, 1]]}}, "run_times": ["r²SCAN relaxation, force constants and local modes, in VASP, in the small cell (97 atoms): 4,107 s on 16 vCPUs (Intel Xeon).", "r²SCAN relaxation, force constants and local modes, in VASP, in the main cell (161 atoms): 11,852 s on 16 vCPUs (Intel Xeon).", "r²SCAN relaxation and displacements, in VASP, in the small cell (97 atoms): 1,077 s on 16 vCPUs (AMD EPYC).", "HSE06 relaxation and displacements, in VASP, in the small cell (97 atoms): 1,313 s on 32 vCPUs (Intel Xeon).", "PBEsol relaxation and displacements, in VASP, in the small cell (97 atoms): 342 s on 16 vCPUs (AMD EPYC).", "RPBE relaxation and displacements, in VASP, in the small cell (97 atoms): 369 s on 16 vCPUs (AMD EPYC).", "r²SCAN single point at another spin, in VASP, in the small cell (97 atoms): 131 s on 16 vCPUs (Intel Xeon)."]}